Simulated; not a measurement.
{"series": "Adsorption of the hydrides of C, N, O and F on a free monolayer of WS₂, beyond DFT", "what_changes": "the element", "about": "These values are gathered from the members' own records, and the series may have further members that aren't given here. A pair of members is compared in the methods that have both. The methods disagree on it if two put it in opposite orders, each by more than any stated margin, and it's otherwise too close to tell if one is within that margin. Signs are counted likewise. A percentage is null where the mean size is within the margin. Agreement between methods doesn't show that they're right.", "quantities": [{"quantity": "adsorption energy, in eV", "methods_and_checks": ["Plane-wave PAW DFT, with one adsorbate in a periodic slab's cell. A learned potential proposed the poses, r²SCAN+rVV10 relaxed the best, and the other functionals took its lowest structure, which they relaxed again on metals and left as it was elsewhere, so another form may be lower in them. Each value is for the lowest structure found in which the adsorbate stays whole, counted from the clean slab and the free adsorbate, and is negative for binding. A member that reacted in every start, or in effect in its lowest structure, is missing. Reactions weren't searched for and no barrier was calculated, so a member with no remark on a lower product may be only metastable too. Members can also differ in their cell, as each one's coverage shows, and unlike surfaces in their slab's thickness and in how fully they're ended. The methods beyond DFT are single points on r²SCAN+rVV10's structures. The RPA takes the whole slab and PBEsol's orbitals, and rSE adds renormalised single excitations. A CCSD(T)-corrected value is RPA+rSE's on the slab, or failing that r²SCAN+rVV10's, plus CCSD(T)'s difference from it on a capped cluster."], "members": [{"member": "NH3", "note": "0.7 per nm²; no bond to the surface; in r²SCAN+rVV10 its class is unchecked against measurements; in RPA+rSE its class is unchecked against measurements", "RPA+rSE": -0.17, "RPA": -0.1, "r²SCAN+rVV10": -0.16, "rev-vdW-DF2": -0.16, "RPBE-D3": -0.15, "HSE06-D3": -0.19, "ωB97M-V": -0.17}, {"member": "H2O", "note": "0.7 per nm²; no bond to the surface; in r²SCAN+rVV10 its class is unchecked against measurements; in RPA+rSE its class is unchecked against measurements; a value beyond DFT has a doubt", "RPA+rSE": -0.14, "RPA": -0.07, "r²SCAN+rVV10": -0.14, "rev-vdW-DF2": -0.13, "RPBE-D3": -0.15, "HSE06-D3": -0.17, "ωB97M-V": -0.14}, {"member": "HF", "note": "0.7 per nm²; hydrogen-bonded; in r²SCAN+rVV10 its class is unchecked against measurements; in RPA+rSE its class is unchecked against measurements; a value beyond DFT has a doubt", "RPA+rSE": -0.12, "RPA": -0.07, "r²SCAN+rVV10": -0.15, "rev-vdW-DF2": -0.14, "RPBE-D3": -0.15, "HSE06-D3": -0.16, "ωB97M-V": -0.13}], "agreement": {"margin": 0.05, "all methods": {"on_each_member's_sign": {"agree": 3, "disagree": 0}, "on_each_pair's_order": {"agree": 0, "disagree": 0, "too_close_to_tell": 3}}, "RPA against RPA+rSE": {"on_each_member's_sign": {"agree": 3, "disagree": 0}, "on_each_pair's_order": {"agree": 0, "disagree": 0, "too_close_to_tell": 3}, "mean_difference": 0.0633, "mean_absolute_difference_as_percent_of_the_mean_size": 44.2, "mean_absolute_difference_in_changes_between_members_as_percent_of_their_mean_size": null}, "r²SCAN+rVV10 against RPA+rSE": {"on_each_member's_sign": {"agree": 3, "disagree": 0}, "on_each_pair's_order": {"agree": 0, "disagree": 0, "too_close_to_tell": 3}, "mean_difference": -0.00667, "mean_absolute_difference_as_percent_of_the_mean_size": 9.3, "mean_absolute_difference_in_changes_between_members_as_percent_of_their_mean_size": null}, "rev-vdW-DF2 against RPA+rSE": {"on_each_member's_sign": {"agree": 3, "disagree": 0}, "on_each_pair's_order": {"agree": 0, "disagree": 0, "too_close_to_tell": 3}, "mean_difference": 0.0, "mean_absolute_difference_as_percent_of_the_mean_size": 9.3, "mean_absolute_difference_in_changes_between_members_as_percent_of_their_mean_size": null}, "RPBE-D3 against RPA+rSE": {"on_each_member's_sign": {"agree": 3, "disagree": 0}, "on_each_pair's_order": {"agree": 0, "disagree": 0, "too_close_to_tell": 3}, "mean_difference": -0.00667, "mean_absolute_difference_as_percent_of_the_mean_size": 14.0, "mean_absolute_difference_in_changes_between_members_as_percent_of_their_mean_size": null}, "HSE06-D3 against RPA+rSE": {"on_each_member's_sign": {"agree": 3, "disagree": 0}, "on_each_pair's_order": {"agree": 0, "disagree": 0, "too_close_to_tell": 3}, "mean_difference": -0.03, "mean_absolute_difference_as_percent_of_the_mean_size": 20.9, "mean_absolute_difference_in_changes_between_members_as_percent_of_their_mean_size": null}, "ωB97M-V against RPA+rSE": {"on_each_member's_sign": {"agree": 3, "disagree": 0}, "on_each_pair's_order": {"agree": 0, "disagree": 0, "too_close_to_tell": 3}, "mean_difference": -0.00333, "mean_absolute_difference_as_percent_of_the_mean_size": 2.3, "mean_absolute_difference_in_changes_between_members_as_percent_of_their_mean_size": null}}}]}